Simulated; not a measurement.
{"series": "The ideal strength of rock-salt ZrN in tension along [1 0 0], by pressure", "what_changes": "the hydrostatic pressure", "about": "These values are gathered from the members' own records, and the series may have further members that aren't given here. A pair of members is compared in the methods that have both. The methods disagree on it if two put it in opposite orders, each by more than any stated margin, and it's otherwise too close to tell if one is within that margin. Signs are counted likewise. A percentage is null where the mean size is within the margin. Agreement between methods doesn't show that they're right.", "quantities": [{"quantity": "the peak stress, in GPa", "methods_and_checks": [{"for": ["-2 GPa", "4 GPa", "8 GPa"], "about": "The ideal strength is the first peak of the true stress against the engineering strain, along a path that keeps the cell's periodicity and the symmetry that the load leaves. It is an upper bound for a crystal with no defects, and real ones usually fail far below it. Each functional followed its own path in VASP 6.6.1 (a patched build). Values of this sort haven't been checked against measurements."}, {"for": ["0 GPa"], "about": "The ideal strength is the first peak of the true stress against the engineering strain, along a path that keeps the cell's periodicity and the symmetry that the load leaves. It is an upper bound for a crystal with no defects, and real ones usually fail far below it. Each functional followed its own path in VASP 6.6.1 (a patched build). On the cases calculated so far, the main method missed its check against published measurements, most of them taken from abstracts or at second hand: the limit in tension should be at least the strength of the best whiskers, nanowires and sheets, and was 2.4 times that at the median of 31 axes. But it was over 10% below in 5, mostly fcc metals along [1 1 0], whose measurements are themselves doubtful. Over all, the order was right in 84% of the pairs whose measurements differ by over 30%."}], "members": [{"member": "-2 GPa", "note": "In r²SCAN the path becomes unstable at about 9.5% strain and 27.0 GPa, which is 95% of its highest stress, by a soft phonon at q = (1, 0, 0). Beyond that the crystal would leave this path. It may fail there, or turn into a less symmetric form that carries more, which wasn't followed.", "r2SCAN": 28.5, "PBEsol": 30.0, "RPBE": 23.9}, {"member": "0 GPa", "note": "In r²SCAN the path becomes unstable at about 9.5% strain and 28.3 GPa, which is 94% of its highest stress, by a soft phonon at q = (1, 0, 0). Beyond that the crystal would leave this path. It may fail there, or turn into a less symmetric form that carries more, which wasn't followed.", "r2SCAN": 30.1, "PBEsol": 31.5, "RPBE": 25.4}, {"member": "4 GPa", "note": "In r²SCAN the path becomes unstable at about 9.5% strain and 30.9 GPa, which is 93% of its highest stress, by a soft phonon at q = (1, 0, 0). Beyond that the crystal would leave this path. It may fail there, or turn into a less symmetric form that carries more, which wasn't followed.", "r2SCAN": 33.1, "PBEsol": 34.6, "RPBE": 28.5}, {"member": "8 GPa", "note": "In r²SCAN the path becomes unstable at about 9.6% strain and 33.4 GPa, which is 92% of its highest stress, by a soft phonon at q = (1, 0, 0). Beyond that the crystal would leave this path. It may fail there, or turn into a less symmetric form that carries more, which wasn't followed.", "r2SCAN": 36.2, "PBEsol": 37.7, "RPBE": 31.6}], "agreement": {"margin": 0.2, "all methods": {"on_each_member's_sign": {"agree": 4, "disagree": 0}, "on_each_pair's_order": {"agree": 6, "disagree": 0}}, "PBEsol against r2SCAN": {"on_each_member's_sign": {"agree": 4, "disagree": 0}, "on_each_pair's_order": {"agree": 6, "disagree": 0}, "mean_difference": 1.47, "mean_absolute_difference_as_percent_of_the_mean_size": 4.6, "mean_absolute_difference_in_changes_between_members_as_percent_of_their_mean_size": 1.1}, "RPBE against r2SCAN": {"on_each_member's_sign": {"agree": 4, "disagree": 0}, "on_each_pair's_order": {"agree": 6, "disagree": 0}, "mean_difference": -4.63, "mean_absolute_difference_as_percent_of_the_mean_size": 14.5, "mean_absolute_difference_in_changes_between_members_as_percent_of_their_mean_size": 1.1}}}, {"quantity": "the strain at the peak, in per cent", "methods_and_checks": [{"for": ["-2 GPa", "4 GPa", "8 GPa"], "about": "The ideal strength is the first peak of the true stress against the engineering strain, along a path that keeps the cell's periodicity and the symmetry that the load leaves. It is an upper bound for a crystal with no defects, and real ones usually fail far below it. Each functional followed its own path in VASP 6.6.1 (a patched build). Values of this sort haven't been checked against measurements."}, {"for": ["0 GPa"], "about": "The ideal strength is the first peak of the true stress against the engineering strain, along a path that keeps the cell's periodicity and the symmetry that the load leaves. It is an upper bound for a crystal with no defects, and real ones usually fail far below it. Each functional followed its own path in VASP 6.6.1 (a patched build). On the cases calculated so far, the main method missed its check against published measurements, most of them taken from abstracts or at second hand: the limit in tension should be at least the strength of the best whiskers, nanowires and sheets, and was 2.4 times that at the median of 31 axes. But it was over 10% below in 5, mostly fcc metals along [1 1 0], whose measurements are themselves doubtful. Over all, the order was right in 84% of the pairs whose measurements differ by over 30%."}], "members": [{"member": "-2 GPa", "note": "In r²SCAN the path becomes unstable at about 9.5% strain and 27.0 GPa, which is 95% of its highest stress, by a soft phonon at q = (1, 0, 0). Beyond that the crystal would leave this path. It may fail there, or turn into a less symmetric form that carries more, which wasn't followed.", "r2SCAN": 12.5, "PBEsol": 12.5, "RPBE": 12.5}, {"member": "0 GPa", "note": "In r²SCAN the path becomes unstable at about 9.5% strain and 28.3 GPa, which is 94% of its highest stress, by a soft phonon at q = (1, 0, 0). Beyond that the crystal would leave this path. It may fail there, or turn into a less symmetric form that carries more, which wasn't followed.", "r2SCAN": 12.5, "PBEsol": 12.5, "RPBE": 12.5}, {"member": "4 GPa", "note": "In r²SCAN the path becomes unstable at about 9.5% strain and 30.9 GPa, which is 93% of its highest stress, by a soft phonon at q = (1, 0, 0). Beyond that the crystal would leave this path. It may fail there, or turn into a less symmetric form that carries more, which wasn't followed.", "r2SCAN": 12.5, "PBEsol": 12.5, "RPBE": 12.5}, {"member": "8 GPa", "note": "In r²SCAN the path becomes unstable at about 9.6% strain and 33.4 GPa, which is 92% of its highest stress, by a soft phonon at q = (1, 0, 0). Beyond that the crystal would leave this path. It may fail there, or turn into a less symmetric form that carries more, which wasn't followed.", "r2SCAN": 13.4, "PBEsol": 12.5, "RPBE": 12.5}], "agreement": {"margin": 2.0, "all methods": {"on_each_member's_sign": {"agree": 4, "disagree": 0}, "on_each_pair's_order": {"agree": 0, "disagree": 0, "too_close_to_tell": 6}}, "PBEsol against r2SCAN": {"on_each_member's_sign": {"agree": 4, "disagree": 0}, "on_each_pair's_order": {"agree": 0, "disagree": 0, "too_close_to_tell": 6}, "mean_difference": -0.225, "mean_absolute_difference_as_percent_of_the_mean_size": 1.8, "mean_absolute_difference_in_changes_between_members_as_percent_of_their_mean_size": null}, "RPBE against r2SCAN": {"on_each_member's_sign": {"agree": 4, "disagree": 0}, "on_each_pair's_order": {"agree": 0, "disagree": 0, "too_close_to_tell": 6}, "mean_difference": -0.225, "mean_absolute_difference_as_percent_of_the_mean_size": 1.8, "mean_absolute_difference_in_changes_between_members_as_percent_of_their_mean_size": null}}}]}